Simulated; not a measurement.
{"formula": "SrNb7O9", "space_group": "P4/mmm", "property": "orbital make-up of the electronic states", "method": {"name": "r²SCAN, with Löwdin's projections of the states", "program": "our DFT code", "known_error": "In our tests on 61 crystals, our DFT code and VASP agreed within 0.05 eV on a centre and 1 point on a share nine times in ten, but another choice of orbitals often changes a share by 10 to 60% of itself, and typically moves a centre by 0.1 eV, or by 0.3 for an early metal's d and 0.7 for a metal's p."}, "notes": ["Our DFT code projects the states on free atoms' orbitals, made orthogonal by Löwdin's method, and our own script averages over energy, so counts and shares are approximate.", "A shell's centre is the mean energy of the middle 80% of its filled states, over all its element's atoms, and its marks are the means around their 10% and 90% points. Its count includes its share of the bonds, so a formally empty shell has one too.", "What a shell has below the lowest energy that is counted, as in the 2s bands of N, O and F, is left out, so its count can be short.", "Energies are from the Fermi level, and states are counted down to −12 eV. A shell may have gaps between its marks, so its centre is a mean and needn't be a level. Weight in a distant band can pull a mark far out, and the centre too.", "Densities of states are of both spins, and are converged to about 5%, except beside narrow peaks and in dips. Those at the Fermi level are averaged over about 0.1 eV, so beside a steep edge they take in its tail.", "The rest of the states lies in shells that aren't named, such as most elements' outer s, or in no orbital, as between the atoms. Most metals' empty p shells aren't projected on, so their neighbours' counts and shares take in part of that weight.", "The empty d shell of Sr is projected on for the shares, and not for the counts.", "The d shell of Sr is wide enough to take in part of the neighbours' states, so its weight at the Fermi level can be too high."], "values": {"filled_shells": {"Nb 4d": {"electrons_per_atom": 3.5, "centre_eV": -3.67, "lower_mark_eV": -7.9, "upper_mark_eV": -0.8}, "O 2p": {"electrons_per_atom": 4.9, "centre_eV": -6.3, "lower_mark_eV": -8.1, "upper_mark_eV": -4.2}}, "states_at_the_fermi_level_per_eV_per_atom": 0.23, "mean_states_per_eV_per_atom_in_ranges_from_the_fermi_level": {"−1.5 to 0 eV": 0.28, "−0.3 to 0 eV": 0.21, "0 to 0.3 eV": 0.25, "0 to 1.5 eV": 0.5}, "shares_at_the_fermi_level_percent": {"Nb 4d": 84, "O 2p": 9, "Sr 4d": 1, "the rest": 7}, "states_at_the_fermi_level_per_eV_per_atom_of_its_element": {"Sr 4d": 0.03, "Nb 4d": 0.46, "O 2p": 0.037}}, "structure": {"cell": {"a": 4.19, "c": 12.312}, "sites": [["Sr", "1a", 0, 0, 0], ["Nb", "1d", 0.5, 0.5, 0.5], ["Nb", "2h", 0.5, 0.5, 0.1658], ["Nb", "4i", 0, 0.5, 0.3266], ["O", "1c", 0.5, 0.5, 0], ["O", "2e", 0, 0.5, 0.5], ["O", "2g", 0, 0, 0.3329], ["O", "4i", 0, 0.5, 0.1557]], "relaxed_in": "r²SCAN", "starting_structure": "a guess, made by putting other elements into another crystal's structure, and relaxing or resizing it with learned potentials"}, "ground_state": {"method": "r²SCAN", "program": "our DFT code", "energy_above_hull_meV_per_atom": 0, "magnetic_order": "none"}, "notes_on_the_results": {"notes": ["Within 1.5 eV of the Fermi level the density of states, per eV and atom and averaged over about 0.1 eV, is highest (0.71) at +0.95 eV. Within 1.5 eV of the Fermi level it is lowest (0.17) at −0.50 eV."]}, "run_times": {"this_property": ["Our DFT code, r²SCAN single point with density of states, 2 runs (17 atoms, 243 k-points, 1,536-point k-mesh for the density of states): 26 s each on 16 vCPUs (AMD EPYC).", "Of these, the runs added for the analysis of the shells (methods run: r²SCAN) used 6.9 vCPU-minutes.", "Of these, the runs added for the analysis of the Fermi level (methods run: r²SCAN) used 6.9 vCPU-minutes.", "A calculation may also rest on runs that weren't added for it."]}}